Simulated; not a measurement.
{"formula": "Fr4TcO5", "space_group": "I4", "property": "effective masses", "method": {"name": "r²SCAN without spin–orbit coupling or phonons, as the bare bands' conductivity masses, averaged over each edge's carriers at 300 K", "program": "The DFT code and BoltzTraP2 26.3.1"}, "notes": ["A carrier's mass is the harmonic mean over directions.", "The distance to the next band is the least at one k-point, among the states within 0.1 eV of the edge.", "A density-of-states mass is that of one band with both spins which would hold as many carriers.", "Spin–orbit coupling on its heavy atoms can change the masses markedly.", "The moments are held in their order, which a real crystal may have lost at 300 K. Another order, even of nearly the same energy, can halve or double a heavy mass.", "Coordinates of k are in the reciprocal axes of the conventional cell.", "The remaining notes are on the crystal's structure and ground state.", "Nearly all the compounds of Fr from which the hull is built are copies of like elements' compounds, so a missing competing phase is likelier than usual.", "r²SCAN can choose the wrong magnetic order, or give one to a crystal that really has none."], "caution": "Some of these results are doubtful; see the notes after them.", "structure": {"cell": {"a": 8.988, "c": 6.173}, "sites": [["Fr", "8c", 0.1105, 0.3013, 0], ["Tc", "2a", 0, 0, 0.4503], ["O", "2a", 0, 0, 0.1665], ["O", "8c", 0.0662, 0.1922, 0.5325]], "relaxed_in": "r²SCAN", "starting_structure": "a guess, made by putting other elements into another crystal's structure, with its cell estimated from like compounds, by learned potentials and a fit to DFT's volumes"}, "values": {"electron_mass_mₑ": 3.5, "electron_masses_by_direction_mₑ": {"in the ab plane": 2.9, "along c": 6.5}, "electron_density_of_states_mass_mₑ": 4.2, "effective_density_of_conduction_states_at_300_K_per_cm3": 2.2e+20, "conduction_bottom_at": "near k = (0.38, 0.11, 0)", "distance_to_the_next_conduction_band_of_its_spin_eV": 0.06, "distance_to_the_conduction_bottom_of_the_other_spin_eV": 0.26, "hole_mass_mₑ": 10, "hole_masses_by_direction_mₑ": {"in the ab plane": 7.5, "along c": 32}, "hole_density_of_states_mass_mₑ": 4.9, "effective_density_of_valence_states_at_300_K_per_cm3": 2.7e+20, "valence_top_at": "Γ", "distance_to_the_next_valence_band_of_its_spin_eV": 1.74, "distance_to_the_valence_top_of_the_other_spin_eV": 1.5}, "ground_state": {"method": "r²SCAN", "program": "dft", "energy_above_hull_meV_per_atom": 0, "magnetic_order": "ferromagnetic", "kind_of_order_is_decided_in_this_method": false}, "notes_on_the_results": {"notes": ["The gap of these bands, 0.75 eV, is well under HSE06's, 2.03, so their edges may be other states than the real ones, or have other shapes.", "The remaining notes are on the crystal's structure and ground state.", "The magnetic order is undecided, since the lowest states are too close to rank with confidence.", "The gap depends on the order: in r²SCAN and on the same k-points, another state, with opposed spins and no net moment, has a gap that is 0.08 eV wider.", "Without a U, the gap in r²SCAN of a compound with moments on an open d shell can be several times too narrow."], "on_the_method": {"known_error": "We have no test on magnets or on bands as narrow as its electrons' and holes', whose masses depend strongly on the functional, and whose real carriers often hop as small polarons."}}, "run_times": {"this_property": ["r²SCAN single point with band energies, 6 runs (10 atoms, 6×6×6 k-mesh, spin-polarised): from 35 s (bands at 1 k-point) to 3.1 min (bands at 320 k-points) on 16 vCPUs (Intel Xeon), summing to 12 min.", "BoltzTraP2, band interpolation and Boltzmann transport (10 atoms, 7 bands, 500 irreducible k-points): 6 s on 4 vCPUs (Intel Xeon).", "Together these used 3.1 vCPU-hours."]}}